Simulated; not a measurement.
{"formula": "Sr3Rh4Al12", "space_group": "P6_3/mmc", "property": "plasma frequency and Fermi velocity", "method": {"name": "r²SCAN", "program": "The DFT code and BoltzTraP2 26.3.1", "known_error": "In our tests on 28 metals, its plasma frequencies missed the measured ones by 13% in the median and were mostly too high, most of all in the magnets Fe and FeSn, at 1.7 and 2.6 times the measured."}, "notes": ["BoltzTraP2 interpolated the bands from 480 irreducible k-points. The sums over the Fermi surface are at 300 K, without spin–orbit coupling. The plasma frequency is Drude's, unscreened. All electrons are taken to have one mean free path λ, which isn't calculated. Correlations that make electrons heavier are left out."], "values": {"plasma_frequency_eV": 2.09, "rms_fermi_velocity_1e5_m_per_s": 3.22, "resistivity_times_mean_free_path_1e-16_ohm_m2": 42.0, "lowest_plasma_frequency_eV": 1.37, "highest_plasma_frequency_eV": 2.36, "resistivity_times_mean_free_path_along_best_axis_1e-16_ohm_m2": 34.0, "resistivity_times_mean_free_path_along_worst_axis_1e-16_ohm_m2": 79.5}, "structure": {"cell": {"a": 8.947, "c": 9.668}, "sites": [["Sr", "6h", 0.1936, 0.3872, 0.25], ["Rh", "2a", 0, 0, 0], ["Rh", "6g", 0.5, 0, 0], ["Al", "2b", 0, 0, 0.25], ["Al", "4f", "1/3", "2/3", 0.5094], ["Al", "6h", 0.5633, 0.1266, 0.25], ["Al", "12k", 0.1622, 0.3244, 0.5781]], "relaxed_in": "r²SCAN", "starting_structure": "a guess, made by putting other elements into another crystal's structure, and relaxing or resizing it with learned potentials"}, "ground_state": {"method": "r²SCAN", "program": "dft", "energy_above_hull_meV_per_atom": 0, "magnetic_order": "none"}, "notes_on_the_results": {"notes": ["The plasma frequency is 2.36 eV in the ab plane and 1.37 along c, with a root mean square of 2.09. On their own k-mesh, these sums have 0.28 states per eV and atom at the Fermi level.", "The resistivity times λ is 34.0 × 10⁻¹⁶ Ω m² in the ab plane and 79.5 along c, with a harmonic mean of 42.0."]}, "run_times": {"this_property": ["r²SCAN single point with band energies, 9 runs (38 atoms, 100 k-points): from 16 s (bands at 40 k-points) to 2.3 min (bands at 320 k-points) on 16 vCPUs, summing to 11 min.", "BoltzTraP2, band interpolation and Boltzmann transport, 5 runs (38 atoms): from 2 s (8 bands, 18 irreducible k-points) to 8 s (9 bands, 480 irreducible k-points) on 4 vCPUs (AMD EPYC), summing to 19 s.", "Together these used 3.1 vCPU-hours."]}}